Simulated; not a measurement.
{"formula": "PbBiO2(NO3)", "space_group": "Cm", "property": "Bader charges", "method": {"name": "r²SCAN+rVV10, with Bader's analysis of the density", "program": "our DFT code", "known_error": "In our tests on over 100 crystals, our DFT code's and VASP's mean charges of an element differed by 0.01 e in the median, and by about 0.3 e at most, in perchlorates, where our DFT code's match a calculation with all the electrons."}, "notes": ["Sites are numbered by element in the order of the structure's list, and are given only where an element's atoms differ by 0.05 e or more.", "A Bader charge is not an oxidation state: in a salt it's usually smaller, and in an alloy it also counts how the atoms share the space.", "Our own script averages the atoms' charges, and gives any maximum of the density on a bond between two like atoms of a non-metal or metalloid to those atoms.", "The values leave out spin–orbit coupling.", "The remaining notes are on the crystal's structure and ground state.", "Without spin–orbit coupling, a wide gap in r²SCAN+rVV10 of an oxide of Bi is typically within about 10% of the measured edge of absorption."], "structure": {"cell": {"a": 5.615, "b": 14.439, "c": 5.642, "beta": 90.1}, "sites": [["Pb", "4b", 0, 0.1593, 0], ["Bi", "4b", 0.0099, 0.326, 0.5002], ["N", "2a", -0.0059, 0, 0.4604], ["N", "2a", 0.5212, 0, 0.9575], ["O", "2a", 0.6669, 0, 0.7903], ["O", "2a", 0.826, 0, 0.3154], ["O", "4b", 0.077, 0.0755, 0.533], ["O", "4b", 0.2569, 0.2488, 0.2632], ["O", "4b", 0.2576, 0.2487, 0.7392], ["O", "4b", 0.4492, 0.0757, 0.0401]], "relaxed_in": "r²SCAN+rVV10", "starting_structure": "a guess, made by putting other elements into another crystal's structure, and relaxing or resizing it with learned potentials"}, "values": {"mean_charges_e": {"Pb": 1.44, "Bi": 1.95, "N": 0.89, "O": -0.86}, "charges_of_unlike_sites_e": {"O1": -0.59, "O2": -0.59, "O3": -0.61, "O4": -1.23, "O5": -1.23, "O6": -0.61}, "mean_basin_volumes_Å3": {"Pb": 21.8, "Bi": 19.8, "N": 5.4, "O": 13.5}}, "ground_state": {"method": "r²SCAN+rVV10", "program": "our DFT code", "energy_above_hull_meV_per_atom": 0, "magnetic_order": "none"}, "run_times": {"this_property": ["Our DFT code, r²SCAN+rVV10 single point with Bader charges (16 atoms, 192 k-points): 18 s on 16 vCPUs (AMD EPYC)."]}}